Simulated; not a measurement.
{"material": "P6₃/mmc WS₂(0001) on P-3m1 Ag₂BaS₂(0001)", "family": "junctions of semiconductors and insulators", "design": {"substrate": "Ag2BaS2", "film": "WS2", "fit": 1}, "method": "One abrupt interface between two stoichiometric slabs in vacuum, at 0 K, with the film strained to the substrate. Indices are on the axes of each space group's standard setting. Each crystal was relaxed beforehand in r²SCAN+rVV10 in VASP. The learned potential PET-MAD ranked its faces and endings, and with D3 chose the arrangement, and but for magnetic metals and some other magnets set the film's thinning and inner displacements and each slab's far face, which DFT holds as they are. r²SCAN+rVV10 in our DFT code (PAW, 480 eV, dipole correction) relaxed up to 6 Å on each side of the interface, and the same atoms of each slab alone, for up to three pairs of endings. The values are those of the pair with the highest work of separation less the cost of its two cuts, which is the potential's less what the bare slabs gain in DFT. Band edges are those of the unstrained bulk crystals in HSE06, plus any spin–orbit shift from r²SCAN in VASP, lined up by the atoms' potentials in each slab's middle, and followed to the interface along any field there.", "check_against_measurements": {"summary": "The valence offsets were compared with published measurements on 103 pairs, whatever face was measured, and the conduction offsets on 40, many of them derived from measured gaps. They were 0.91 and 0.93 eV off (root mean square). Half of the valence offsets were within 0.38 eV, but 19 missed by over 1 eV, and the worst by 3.9 eV. Sorted afterwards, those with a face that is said to be made neutral by a partly filled plane, or with a warning of a field, did no better than predicting no change, and those with a gap of over 6 eV were about 1.2 eV off. The work and the dipole are unchecked. About a fifth of the library was added after this comparison: most of its magnets, ordered alloys and semimetals, every crystal of over 24 atoms, and those with Pr, Nd or a noble gas.", "properties": {"valence offset": {"bar": "missed, with a mean error in a change of 0.92 eV, against a bar of 0.35 and 1.76 for predicting no change", "least_change_taken_as_resolved": "0.95 eV"}, "conduction offset": {"bar": "missed, with a mean error in a change of 0.70 eV, against a bar of 0.35 and 1.42 for predicting no change", "least_change_taken_as_resolved": "0.95 eV"}}}, "warnings": ["Nothing tests how far the two crystals would react in time, or whether this interface could be grown. Other faces, endings or oxygen contents can give very different values."], "substrate": {"formula": "Ag2BaS2", "space_group": "P-3m1", "lattice_lengths_A": [4.353, 4.353, 7.203], "face": "(0001)", "cells_in_the_ending": 1, "outer_planes_before_relaxing": "Ag, S at 0.9 Å, Ba at 2.7 Å", "on_the_relaxed_bare_face": "each element's outermost atom lies at a depth of 0.0 Å for Ag, 0.5 Å for S and 2.4 Å for Ba", "hse06_gap_eV": 1.99, "r2scan_rvv10_gap_without_spin_orbit_coupling_eV": 1.36, "spin_orbit_coupling_included": true, "bare_ionisation_energy_eV": 5.6, "bare_electron_affinity_eV": 3.61}, "film": {"formula": "WS2", "space_group": "P6_3/mmc", "lattice_lengths_A": [3.167, 3.167, 12.419], "face": "(0001)", "cells_in_the_ending": 1, "outer_planes_before_relaxing": "S, W at 1.6 Å", "on_the_relaxed_bare_face": "each element's outermost atom lies at a depth of 0.0 Å for S and 1.5 Å for W", "note": "The lattice lengths are the unstrained crystal's, and the bare levels the strained film's.", "hse06_gap_eV": 1.5, "r2scan_rvv10_gap_without_spin_orbit_coupling_eV": 1.11, "spin_orbit_coupling_included": true, "bare_ionisation_energy_eV": 5.66, "bare_electron_affinity_eV": 4.16}, "fit": "7 cells of WS₂(0001) on 4 of Ag₂BaS₂(0001), with [1-540] along [11-20], in 65.6 Å² and 164 atoms; the film is strained by +3.9% and +3.9% in the plane and −1.3% along its normal", "values": {"valence_offset_eV": -0.29, "conduction_offset_eV": -0.77, "work_of_separation_J_per_m2": 0.47, "shortest_distance_across_A": 2.79, "interface_dipole_eV": -0.23, "alignment": "staggered (type II), with the lower conduction edge in WS₂ and the higher valence edge in Ag₂BaS₂"}, "standard_errors": {}, "definitions": {"valence_offset_eV": "The film's valence edge less the substrate's.", "conduction_offset_eV": "The film's conduction edge less the substrate's.", "work_of_separation_J_per_m2": "The energy to part the interface into two relaxed slabs, with the film still strained.", "shortest_distance_across_A": "The shortest distance between an atom of the substrate and one of the film.", "interface_dipole_eV": "How far joining raises the film's levels against the substrate's, from where a common vacuum level puts them."}, "search": ["the learned potential PET-MAD, with D3's dispersion, relaxed 32 placings, and has a work of separation of 0.59 J/m² for this one", "Ag₂BaS₂ ends, before relaxing and in one cell of its face, in Ag, S at 0.9 Å, Ba at 2.7 Å", "WS₂ ends, before relaxing and in one cell of its face, in S, W at 1.6 Å"], "other_endings": [], "bonding": "shortest distance across 2.79 Å (S–Ag, the film's atom first); contacts within 1.17 times their covalent radii and 0.7 Å of both atoms' shortest: S–Ag 4.6 per nm² at 2.79–2.85 Å", "structure": {"cell_A": [[8.705, 0.0, 0.0], [-4.353, 7.539, 0.0], [0.0, 0.0, 64.0]], "symbols": "Ag S Ba S Ag Ag S Ba S Ag Ag S Ba S Ag Ag S Ba S Ag Ag S Ba S Ag Ag S Ba S Ag Ag S Ba S Ag Ag S Ba S Ag Ag S Ba S Ag Ag S Ba S Ag Ag S Ba S Ag Ag S Ba S Ag Ag S Ba S Ag Ag S Ba S Ag Ag S Ba S Ag Ag S Ba S Ag S W S S W S S W S S W S S W S S W S S W S S W S S W S S W S S W S S W S S W S S W S S W S S W S S W S S W S S W S S W S S W S S W S S W S S W S S W S S W S S W S S W S", "substrate_atoms": 80, "positions_from_the_learned_potential_A": [[2.18, 1.26, 6.65], [0.0, 2.51, 7.12], [0.0, 0.0, 9.05], [2.18, 1.26, 10.9], [0.0, 2.51, 11.78], [2.18, 1.26, 13.56], [0.0, 2.51, 14.43], [0.0, 0.0, 16.27], [2.18, 1.26, 18.12], [0.0, 2.51, 18.98], [2.18, 1.26, 20.76], [0.0, 2.51, 21.63], [0.0, 0.0, 23.48], [2.18, 1.26, 25.32], [0.0, 2.51, 26.19], [2.18, 1.26, 27.97], [0.0, 2.51, 28.82], [4.35, 7.53, 30.72], [2.17, 1.26, 32.53], [-0.01, 2.49, 33.27], [0.0, 5.02, 6.65], [-2.17, 6.28, 7.12], [-2.17, 3.77, 9.05], [0.0, 5.02, 10.9], [-2.18, 6.28, 11.78], [0.0, 5.03, 13.56], [-2.18, 6.28, 14.43], [6.53, 3.77, 16.27], [0.0, 5.03, 18.12], [-2.18, 6.28, 18.98], [0.0, 5.03, 20.76], [-2.18, 6.28, 21.63], [6.53, 3.77, 23.48], [0.0, 5.03, 25.32], [-2.18, 6.28, 26.19], [0.0, 5.03, 27.97], [-2.18, 6.27, 28.82], [-2.17, 3.76, 30.73], [0.0, 5.02, 32.55], [-2.18, 6.28, 33.28], [6.53, 1.26, 6.65], [4.35, 2.51, 7.12], [4.35, 0.0, 9.05], [6.53, 1.26, 10.9], [4.35, 2.51, 11.78], [6.53, 1.26, 13.56], [4.35, 2.51, 14.43], [4.35, 0.0, 16.27], [6.53, 1.26, 18.12], [4.35, 2.51, 18.98], [6.53, 1.26, 20.76], [4.35, 2.51, 21.63], [4.35, 0.0, 23.48], [6.53, 1.26, 25.32], [4.35, 2.51, 26.19], [6.53, 1.26, 27.97], [4.35, 2.51, 28.82], [-0.01, 7.53, 30.72], [6.52, 1.24, 32.54], [4.35, 2.52, 33.26], [4.35, 5.02, 6.65], [2.18, 6.28, 7.12], [2.18, 3.77, 9.05], [4.36, 5.02, 10.9], [2.18, 6.28, 11.78], [4.35, 5.03, 13.56], [2.18, 6.28, 14.43], [2.18, 3.77, 16.27], [4.35, 5.03, 18.12], [2.18, 6.28, 18.98], [4.35, 5.03, 20.76], [2.18, 6.28, 21.63], [2.18, 3.77, 23.48], [4.35, 5.03, 25.32], [2.18, 6.28, 26.19], [4.35, 5.03, 27.97], [2.18, 6.28, 28.82], [2.18, 3.77, 30.73], [4.37, 5.02, 32.53], [2.19, 6.28, 33.28], [4.38, 2.36, 57.35], [5.0, 0.57, 55.82], [4.38, 2.37, 54.29], [4.99, 0.57, 51.22], [4.37, 2.36, 49.69], [4.99, 0.57, 48.17], [4.38, 2.38, 45.09], [5.0, 0.59, 43.56], [4.38, 2.38, 42.03], [5.0, 0.62, 38.97], [4.37, 2.41, 37.45], [4.98, 0.61, 35.91], [1.89, 4.52, 57.35], [2.51, 2.72, 55.82], [1.89, 4.52, 54.29], [2.51, 2.72, 51.22], [1.88, 4.52, 49.69], [2.5, 2.72, 48.17], [1.89, 4.53, 45.09], [2.51, 2.74, 43.56], [1.89, 4.53, 42.03], [2.51, 2.77, 38.97], [1.88, 4.56, 37.45], [2.52, 2.78, 35.91], [1.27, 1.29, 57.35], [-2.46, 7.03, 55.82], [1.27, 1.29, 54.29], [-2.47, 7.03, 51.22], [1.26, 1.29, 49.69], [-2.47, 7.03, 48.17], [1.27, 1.3, 45.09], [-2.46, 7.05, 43.56], [1.27, 1.3, 42.03], [-2.47, 7.07, 38.96], [1.27, 1.34, 37.43], [-2.46, 7.06, 35.9], [-0.59, 6.67, 57.35], [0.03, 4.88, 55.82], [-0.6, 6.67, 54.29], [0.02, 4.87, 51.22], [-0.6, 6.67, 49.69], [0.02, 4.88, 48.17], [-0.6, 6.69, 45.09], [0.03, 4.89, 43.56], [-0.6, 6.69, 42.03], [0.02, 4.92, 38.98], [-0.6, 6.71, 37.45], [0.02, 4.92, 35.93], [-1.22, 3.44, 57.35], [-0.6, 1.65, 55.82], [-1.22, 3.44, 54.29], [-0.6, 1.64, 51.22], [-1.22, 3.44, 49.69], [-0.6, 1.64, 48.17], [-1.22, 3.46, 45.09], [-0.6, 1.66, 43.56], [-1.22, 3.46, 42.03], [-0.6, 1.69, 38.96], [-1.22, 3.49, 37.45], [-0.59, 1.7, 35.9], [6.87, 0.21, 57.35], [3.13, 5.96, 55.82], [6.87, 0.21, 54.29], [3.13, 5.95, 51.22], [6.86, 0.21, 49.69], [3.13, 5.95, 48.17], [6.86, 0.23, 45.09], [3.13, 5.97, 43.56], [6.86, 0.23, 42.03], [3.13, 6.01, 38.96], [6.85, 0.26, 37.43], [3.11, 6.01, 35.9], [5.0, 5.6, 57.35], [5.62, 3.8, 55.82], [5.0, 5.6, 54.29], [5.61, 3.8, 51.22], [4.99, 5.59, 49.69], [5.61, 3.8, 48.17], [5.0, 5.61, 45.09], [5.62, 3.82, 43.56], [5.0, 5.61, 42.03], [5.61, 3.85, 38.97], [4.99, 5.63, 37.43], [5.62, 3.83, 35.91]], "relaxed_positions_A": [[2.18, 1.26, 6.65], [0.0, 2.51, 7.12], [0.0, 0.0, 9.05], [2.18, 1.26, 10.9], [0.0, 2.51, 11.78], [2.18, 1.26, 13.56], [0.0, 2.51, 14.43], [0.0, 0.0, 16.27], [2.18, 1.26, 18.12], [0.0, 2.51, 18.98], [2.18, 1.26, 20.76], [0.0, 2.51, 21.63], [0.0, 0.0, 23.48], [2.18, 1.26, 25.32], [0.0, 2.51, 26.19], [2.18, 1.26, 27.97], [0.0, 2.51, 28.84], [4.35, 7.53, 30.69], [2.17, 1.26, 32.59], [0.01, 2.51, 33.22], [0.0, 5.02, 6.65], [-2.17, 6.28, 7.12], [-2.17, 3.77, 9.05], [0.0, 5.02, 10.9], [-2.18, 6.28, 11.78], [0.0, 5.03, 13.56], [-2.18, 6.28, 14.43], [6.53, 3.77, 16.27], [0.0, 5.03, 18.12], [-2.18, 6.28, 18.98], [0.0, 5.03, 20.76], [-2.18, 6.28, 21.63], [6.53, 3.77, 23.48], [0.0, 5.03, 25.32], [-2.18, 6.28, 26.19], [0.0, 5.03, 27.97], [-2.18, 6.28, 28.84], [-2.17, 3.76, 30.68], [0.0, 5.02, 32.57], [-2.17, 6.27, 33.23], [6.53, 1.26, 6.65], [4.35, 2.51, 7.12], [4.35, 0.0, 9.05], [6.53, 1.26, 10.9], [4.35, 2.51, 11.78], [6.53, 1.26, 13.56], [4.35, 2.51, 14.43], [4.35, 0.0, 16.27], [6.53, 1.26, 18.12], [4.35, 2.51, 18.98], [6.53, 1.26, 20.76], [4.35, 2.51, 21.63], [4.35, 0.0, 23.48], [6.53, 1.26, 25.32], [4.35, 2.51, 26.19], [6.53, 1.26, 27.97], [4.35, 2.51, 28.84], [-0.0, 7.53, 30.68], [6.52, 1.24, 32.59], [4.35, 2.51, 33.16], [4.35, 5.02, 6.65], [2.18, 6.28, 7.12], [2.18, 3.77, 9.05], [4.36, 5.02, 10.9], [2.18, 6.28, 11.78], [4.35, 5.03, 13.56], [2.18, 6.28, 14.43], [2.18, 3.77, 16.27], [4.35, 5.03, 18.12], [2.18, 6.28, 18.98], [4.35, 5.03, 20.76], [2.18, 6.28, 21.63], [2.18, 3.77, 23.48], [4.35, 5.03, 25.32], [2.18, 6.28, 26.19], [4.35, 5.03, 27.97], [2.18, 6.28, 28.84], [2.18, 3.77, 30.68], [4.37, 5.02, 32.59], [2.17, 6.28, 33.23], [4.37, 2.39, 57.36], [4.99, 0.6, 55.84], [4.37, 2.39, 54.31], [4.99, 0.59, 51.24], [4.36, 2.39, 49.71], [4.99, 0.6, 48.18], [4.37, 2.41, 45.11], [4.99, 0.61, 43.58], [4.37, 2.41, 42.05], [5.0, 0.61, 38.94], [4.37, 2.41, 37.42], [4.98, 0.61, 35.89], [1.89, 4.55, 57.36], [2.51, 2.75, 55.84], [1.89, 4.55, 54.31], [2.5, 2.75, 51.24], [1.88, 4.54, 49.71], [2.5, 2.75, 48.18], [1.88, 4.56, 45.11], [2.51, 2.77, 43.58], [1.88, 4.56, 42.05], [2.51, 2.76, 38.94], [1.88, 4.56, 37.43], [2.51, 2.78, 35.89], [1.26, 1.31, 57.36], [-2.47, 7.06, 55.84], [1.26, 1.32, 54.31], [-2.48, 7.06, 51.24], [1.26, 1.31, 49.71], [-2.48, 7.06, 48.18], [1.26, 1.33, 45.11], [-2.47, 7.08, 43.58], [1.26, 1.33, 42.05], [-2.47, 7.07, 38.93], [1.27, 1.33, 37.41], [-2.46, 7.05, 35.89], [-0.6, 6.7, 57.36], [0.02, 4.91, 55.84], [-0.6, 6.7, 54.31], [0.01, 4.9, 51.24], [-0.61, 6.7, 49.71], [0.01, 4.9, 48.18], [-0.6, 6.72, 45.11], [0.02, 4.92, 43.58], [-0.6, 6.72, 42.05], [0.02, 4.92, 38.96], [-0.6, 6.71, 37.43], [0.02, 4.92, 35.92], [-1.22, 3.47, 57.36], [-0.6, 1.68, 55.84], [-1.22, 3.47, 54.31], [-0.61, 1.67, 51.24], [-1.23, 3.47, 49.71], [-0.61, 1.67, 48.18], [-1.23, 3.48, 45.11], [-0.6, 1.69, 43.58], [-1.23, 3.49, 42.05], [-0.59, 1.69, 38.94], [-1.22, 3.49, 37.43], [-0.59, 1.7, 35.89], [6.86, 0.24, 57.36], [3.13, 5.98, 55.84], [6.86, 0.24, 54.31], [3.12, 5.98, 51.24], [6.85, 0.24, 49.71], [3.12, 5.98, 48.18], [6.86, 0.25, 45.11], [3.13, 6.0, 43.58], [6.86, 0.25, 42.05], [3.13, 6.01, 38.94], [6.85, 0.26, 37.41], [3.11, 6.0, 35.89], [4.99, 5.62, 57.36], [5.62, 3.83, 55.84], [4.99, 5.62, 54.31], [5.61, 3.82, 51.24], [4.99, 5.62, 49.71], [5.61, 3.83, 48.18], [4.99, 5.64, 45.11], [5.61, 3.85, 43.58], [4.99, 5.64, 42.05], [5.61, 3.84, 38.94], [4.99, 5.63, 37.41], [5.62, 3.84, 35.89]], "largest_force_eV_per_A": 0.008}, "run_times": ["structure search with the learned potential PET-MAD and D3 (164 atoms): 134 s on 16 vCPUs (AMD EPYC).", "r²SCAN+rVV10 potentials and edges of a bulk crystal in our DFT code, 2 runs (5 to 6 atoms): 6 to 7 s each on 16 vCPUs (AMD EPYC).", "HSE06 band edges of a bulk crystal in our DFT code, 2 runs (5 to 6 atoms): 7 to 10 s each on 16 vCPUs (AMD EPYC).", "r²SCAN+rVV10 relaxation of a slab in our DFT code, 3 runs (80 to 164 atoms): 24 to 925 s each on 16 vCPUs (AMD EPYC, Intel Xeon).", "r²SCAN+rVV10 single point of a slab in our DFT code (164 atoms): 282 s on 60 vCPUs (Intel Xeon).", "r²SCAN+rVV10 single point of a slab in our DFT code, 2 runs (80 to 84 atoms): 48 to 68 s each on 16 vCPUs (AMD EPYC, Intel Xeon)."]}